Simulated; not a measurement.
{"title": "Ordered monolayers of R–PO(OH)₂ (R = butyl) on bare Cu₂O(111)", "method": "Plane-wave PAW DFT in VASP 6.6.1, at 0 K with no vibrations. rev-vdW-DF2 relaxed the structures, and r²SCAN+rVV10, optB88-vdW and BEEF-vdW are single points on those. The three vdW-DFs use VASP's recommended PAW datasets at 500 eV, and r²SCAN+rVV10 harder ones at 600 eV. The single points have real-space projectors, a dipole correction and on a metal a finer mesh of k-points than the relaxations. Smearing is Gaussian, of 0.15 eV on a metal and otherwise 0.03, and energies are extrapolated to none. At each density, rigid molecules with extended chains were packed from random starts, the learned potential PET-MAD-S with D3 relaxed and varied the best of those, and DFT relaxed the lowest few. The free molecule is the lowest of up to four conformers, with its chain extended. A second search on the potential began from the lowest arrangements of the heads and their protons that it had found with ethyl tails.", "known_errors": "This kind of calculation missed our marks against measured monolayers, each of which was compared at its measured density, or else at the one with the lowest energy per molecule. For 33 layers the change of work function was off by 0.5 to 0.6 eV (69 to 87%, by the functional), mostly too negative, which is about as poor as guessing one value. Only 8 of those were measured from a clean face, and there rev-vdW-DF2 was off by 0.4 eV (56%). The tilts of 22 were off by 23° (109%), mostly too large. The thicknesses of 13 were off by 18%, and the densities of 18 by 19%, both mostly too small. The energies are unchecked. A second, harder search of 55 random layers found a packing over 0.1 eV lower for 3 of them, by up to 0.3 eV (16%). It moved their changes of work function, which depend strongly on the packing, by about 0.14 eV (12%) on average, and by up to 1.6 eV. Finer k-points moved 16 layers' energies by at most 0.02 eV (0.3% on average). The layer is a perfect crystal with at most three molecules in its cell, on a flat face. So small a cell can space the heads unevenly, which overstates a layer's crowding. A real layer has disordered chains, domains and pinholes, and may rebuild the face, as thiolates do on Cu, Ag and Au by binding adatoms. The search started from the stated form of the head, with acidic protons free to move, so another form may be lower. No barrier to forming the layer, or to its falling apart, was calculated. The energies leave out the entropy that a gas loses on binding, and any solvent, so they don't by themselves say which density forms. ", "face": {"name": "bare Cu₂O(111)", "made": "The slab was cut from the bulk crystal, with 4 trilayers, of which the lowest 2 are held. Its back is bare and relaxed. It keeps the lattice constants of r²SCAN+rVV10, and was relaxed again in each layer's own cell.", "reference": "In some cells the clean face takes another form, which in rev-vdW-DF2 lowers its energy by 0.13 eV per nm², and changes its work function by -0.13 eV. The energies and changes of work function all count from that form, whose gain per area and vacuum level are from runs in one such cell.", "caveat": "This is the stoichiometric face, whose singly bonded Cu have sunk sideways, 1.6 Å from their sites, and move easily. A face without them may be more stable, and wasn't tried."}, "molecule": {"formula": "C₄H₁₁O₃P", "smiles": "OP(=O)(O)CCCC", "R": "butyl"}, "equation": "R–PO(OH)₂ → RPO₃H* + H*", "notation": "* marks what is on the face, and a negative energy is downhill from the clean face and the gas. The H* is on one of the face's anions. A tilt is from the face's normal, and the thickness runs from the clean face's highest atom to each molecule's highest, both other than H, and is averaged over the cell's molecules. The change of work function is that of the vacuum level over the face, against that under the slab. It leaves out band bending.", "layers": [{"molecules_per_nm²": 4.84, "area_per_molecule_Å²": 20.7, "molecules_in_the_cell": 3, "k_points": "2×3", "energy_of_the_equation_per_molecule_eV": {"rev-vdW-DF2": -2.17, "r²SCAN+rVV10": -2.37, "optB88-vdW": -2.44, "BEEF-vdW": -1.68}, "energy_per_area_in_rev-vdW-DF2_eV_per_nm²": -10.5, "change_of_work_function_eV": {"rev-vdW-DF2": -1.25, "r²SCAN+rVV10": -1.25, "optB88-vdW": -1.24, "BEEF-vdW": -1.11}, "tilt_of_each_tail_degrees": [33, 37, 34], "thickness_Å": 7.3, "gauche_bonds_within_the_cell's_tails": 0, "each_molecule's_bonds_to_the_face_Å": ["none", "O–Cu 1.87", "O–Cu 1.92"], "packings_relaxed_with_the_potential": 480, "DFT's_other_packings_above_it_eV_per_molecule": [0.01, 0.07, 0.1, 0.16], "notes_on_the_results": {"doubts": ["Not every molecule has a bond to the face, going by distances.", "Protons moved as it relaxed. In each cell the molecules have given 2 to the face, where by the equation they give 3. The values are of the relaxed structure.", "One of the face's Cu has moved by 1.1 Å under the layer, and the values include that change of the face."]}}, {"molecules_per_nm²": 3.23, "area_per_molecule_Å²": 31.0, "molecules_in_the_cell": 1, "k_points": "3×3", "energy_of_the_equation_per_molecule_eV": {"rev-vdW-DF2": -2.4, "r²SCAN+rVV10": -2.59, "optB88-vdW": -2.65, "BEEF-vdW": -2.13}, "energy_per_area_in_rev-vdW-DF2_eV_per_nm²": -7.7, "change_of_work_function_eV": {"rev-vdW-DF2": -0.78, "r²SCAN+rVV10": -0.77, "optB88-vdW": -0.77, "BEEF-vdW": -0.65}, "tilt_of_each_tail_degrees": [57], "thickness_Å": 5.8, "gauche_bonds_within_the_cell's_tails": 0, "each_molecule's_bonds_to_the_face_Å": ["O–Cu 1.85"], "packings_relaxed_with_the_potential": 226, "DFT's_other_packings_above_it_eV_per_molecule": [0.04, 0.05], "notes_on_the_results": {"doubts": ["One of the face's Cu has moved by 1.6 Å under the layer, and the values include that change of the face."]}}], "between_the_densities": {"molecules_per_nm²_with_the_lowest_energy_per_molecule": {"rev-vdW-DF2": 3.23, "r²SCAN+rVV10": 3.23, "optB88-vdW": 3.23, "BEEF-vdW": 3.23}, "one_density_is_within_0.05_eV_of_the_lowest_in_every_method": true, "energy_of_each_added_molecule_eV": {"from 3.23 to 4.84 per nm²": {"rev-vdW-DF2": -1.7, "r²SCAN+rVV10": -1.9, "optB88-vdW": -2.0, "BEEF-vdW": -0.8}}, "note": "An added molecule's energy is a small difference between two layers, which magnifies their errors several times."}, "structure_of_one_layer": {"molecules_per_nm²": 3.23, "cell_Å": [[2.991, -5.181, 0.0], [2.991, 5.181, 0.0], [0.0, 0.0, 36.0]], "atoms_Å": ["O 3.50 1.74 1.00 held", "Cu 0.98 -0.50 2.22 held", "Cu 2.12 2.66 1.72 held", "Cu 1.95 -2.58 1.63 held", "Cu 3.38 0.08 1.69 held", "O 3.50 -1.71 2.11 held", "O 2.84 -4.79 3.47 held", "Cu 3.04 -1.50 3.91 held", "Cu 4.33 1.22 4.16 held", "Cu 1.33 1.23 4.21 held", "Cu 2.77 3.87 4.25 held", "O 2.84 2.11 4.84 held", "O 2.77 -1.35 5.78", "Cu 2.82 2.08 6.67", "Cu 1.29 -0.49 6.54", "Cu 4.26 -0.50 6.55", "Cu 2.78 -3.06 6.56", "O 5.76 0.38 7.25", "O 2.81 2.11 8.51", "Cu 2.87 5.66 9.11", "Cu 4.27 -2.16 8.97", "Cu 4.36 3.03 8.92", "Cu 2.82 0.37 9.10", "O 2.81 -1.35 9.81", "O 6.11 0.53 10.94", "P 5.57 1.34 12.12", "O 5.68 2.86 12.06", "O 3.98 1.01 12.28", "C 6.39 0.73 13.60", "C 6.07 -0.74 13.93", "C 6.88 -1.25 15.12", "C 6.47 -2.66 15.55", "H 3.77 0.06 12.18", "H 6.10 1.39 14.44", "H 7.47 0.87 13.43", "H 6.27 -1.37 13.05", "H 4.99 -0.84 14.16", "H 6.77 -0.56 15.97", "H 7.95 -1.24 14.84", "H 7.09 -3.03 16.38", "H 5.42 -2.67 15.89", "H 6.55 -3.37 14.71", "H 2.74 -1.70 10.84"]}, "run_times": ["rev-vdW-DF2 relaxation of a molecule in VASP, with the learned potential PET-MAD-S choosing the steps, 4 runs (19 atoms): 325 to 1,616 s each on 32 vCPUs (AMD EPYC).", "single points of a molecule in VASP, in rev-vdW-DF2, optB88-vdW, BEEF-vdW (19 atoms): 177 s on 32 vCPUs (Intel Xeon).", "single points of a molecule in VASP, in r²SCAN+rVV10 (19 atoms): 283 s on 32 vCPUs (AMD EPYC).", "search over packings with the learned potential PET-MAD-S and D3, 11 runs (87 to 105 atoms): 1,033 to 2,077 s each on 32 vCPUs (AMD EPYC, Intel Xeon).", "rev-vdW-DF2 relaxation in VASP, with the learned potential PET-MAD-S choosing the steps, 5 runs (105 atoms): 765 to 6,640 s each on 32 vCPUs (AMD EPYC).", "rev-vdW-DF2 relaxation in VASP, with the learned potential PET-MAD-S choosing the steps, 7 runs (24 to 48 atoms): 907 to 4,913 s each on 16 vCPUs (AMD EPYC, Intel Xeon).", "single points in VASP, in rev-vdW-DF2, optB88-vdW, BEEF-vdW (105 atoms): 1,177 s on 32 vCPUs (AMD EPYC).", "single points in VASP, in r²SCAN+rVV10, 4 runs (24 to 105 atoms): 270 to 919 s each on 32 vCPUs (AMD EPYC).", "single points in VASP, in rev-vdW-DF2, with spin (105 atoms): 892 s on 32 vCPUs (AMD EPYC).", "single points in VASP, in rev-vdW-DF2, optB88-vdW, BEEF-vdW, 3 runs (24 to 48 atoms): 670 to 1,774 s each on 16 vCPUs (AMD EPYC).", "search over packings with the learned potential PET-MAD-S and D3, 11 runs (37 to 43 atoms): 177 to 406 s each on 16 vCPUs (AMD EPYC, Intel Xeon).", "single points in VASP, in rev-vdW-DF2, with spin (43 atoms): 790 s on 16 vCPUs (AMD EPYC)."]}